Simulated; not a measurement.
{"material": "I4/mmm Ba₂ZnN₂(110) on P3m1 CuScS₂(11-20)", "family": "junctions of semiconductors and insulators", "design": {"substrate": "CuScS2", "film": "Ba2ZnN2", "fit": 1}, "method": "One abrupt interface between two stoichiometric slabs in vacuum, at 0 K, with the film strained to the substrate. Indices are on the axes of each space group's standard setting. Each crystal was relaxed beforehand in r²SCAN+rVV10 in VASP. The learned potential PET-MAD ranked its faces and endings, and with D3 chose the arrangement, and but for magnetic metals and some other magnets set the film's thinning and inner displacements and each slab's far face, which DFT holds as they are. r²SCAN+rVV10 in our DFT code (PAW, 480 eV, dipole correction) relaxed up to 6 Å on each side of the interface, and the same atoms of each slab alone, for up to three pairs of endings. The values are those of the pair with the highest work of separation less the cost of its two cuts, which is the potential's less what the bare slabs gain in DFT. Band edges are those of the unstrained bulk crystals in HSE06, plus any spin–orbit shift from r²SCAN in VASP, lined up by the atoms' potentials in each slab's middle, and followed to the interface along any field there.", "check_against_measurements": {"summary": "The valence offsets were compared with published measurements on 103 pairs, whatever face was measured, and the conduction offsets on 40, many of them derived from measured gaps. They were 0.91 and 0.93 eV off (root mean square). Half of the valence offsets were within 0.38 eV, but 19 missed by over 1 eV, and the worst by 3.9 eV. Sorted afterwards, those with a face that is said to be made neutral by a partly filled plane, or with a warning of a field, did no better than predicting no change, and those with a gap of over 6 eV were about 1.2 eV off. The work and the dipole are unchecked. About a fifth of the library was added after this comparison: most of its magnets, ordered alloys and semimetals, every crystal of over 24 atoms, and those with Pr, Nd or a noble gas.", "properties": {"valence offset": {"bar": "missed, with a mean error in a change of 0.92 eV, against a bar of 0.35 and 1.76 for predicting no change", "least_change_taken_as_resolved": "0.95 eV"}, "conduction offset": {"bar": "missed, with a mean error in a change of 0.70 eV, against a bar of 0.35 and 1.42 for predicting no change", "least_change_taken_as_resolved": "0.95 eV"}}}, "known_limit": "Our DFT code often warns that a k-mesh, which is shifted off Γ, lacks the crystal's symmetry. For 107 bulk crystals with that warning, the HSE06 gaps were within 0.1 eV of VASP's. Its effect on the slabs is untested.", "warnings": ["Nothing tests how far the two crystals would react in time, or whether this interface could be grown. Other faces, endings or oxygen contents can give very different values."], "caution": "Some of these results are doubtful; see the notes after them.", "substrate": {"formula": "CuScS2", "space_group": "P3m1", "lattice_lengths_A": [3.725, 3.725, 5.982], "face": "(11-20)", "cells_in_the_ending": 1, "outer_planes_before_relaxing": "CuScS₂, CuScS₂ at 1.9 Å", "on_the_relaxed_bare_face": "each element's outermost atom lies at a depth of 0.0 Å for S, 0.4 Å for Sc and 0.6 Å for Cu", "hse06_gap_eV": 1.85, "r2scan_rvv10_gap_without_spin_orbit_coupling_eV": 1.05, "spin_orbit_coupling_included": true, "bare_ionisation_energy_eV": 5.45, "bare_electron_affinity_eV": 3.6}, "film": {"formula": "Ba2ZnN2", "space_group": "I4/mmm", "lattice_lengths_A": [4.146, 4.146, 12.914], "face": "(110)", "cells_in_the_ending": 1, "outer_planes_before_relaxing": "Ba₂ZnN₂, Ba₂ZnN₂ at 2.9 Å", "on_the_relaxed_bare_face": "each element's outermost atom lies at a depth of 0.0 Å for Ba, 0.0 Å for Zn and 0.1 Å for N", "note": "The lattice lengths are the unstrained crystal's, and the bare levels the strained film's.", "hse06_gap_eV": 1.18, "r2scan_rvv10_gap_without_spin_orbit_coupling_eV": 0.67, "spin_orbit_coupling_included": true, "bare_ionisation_energy_eV": 3.35, "bare_electron_affinity_eV": 2.17}, "fit": "2 cells of Ba₂ZnN₂(110) on 2 of CuScS₂(11-20), with [1-10] along [0001], in 77.2 Å² and 176 atoms; the film is strained by +2.0% and −0.1% in the plane and −0.2% along its normal", "values": {"valence_offset_eV": 0.06, "conduction_offset_eV": -0.6, "work_of_separation_J_per_m2": 1.36, "shortest_distance_across_A": 2.02, "interface_dipole_eV": -2.04, "alignment": "between types I and II, as the two valence edges are nearly level"}, "standard_errors": {}, "definitions": {"valence_offset_eV": "The film's valence edge less the substrate's.", "conduction_offset_eV": "The film's conduction edge less the substrate's.", "work_of_separation_J_per_m2": "The energy to part the interface into two relaxed slabs, with the film still strained.", "shortest_distance_across_A": "The shortest distance between an atom of the substrate and one of the film.", "interface_dipole_eV": "How far joining raises the film's levels against the substrate's, from where a common vacuum level puts them."}, "search": ["the learned potential PET-MAD, with D3's dispersion, relaxed 32 placings, and has a work of separation of 1.44 J/m² for this one", "CuScS₂ ends, before relaxing and in one cell of its face, in CuScS₂, CuScS₂ at 1.9 Å", "Ba₂ZnN₂ ends, before relaxing and in one cell of its face, in Ba₂ZnN₂, Ba₂ZnN₂ at 2.9 Å"], "other_endings": [], "bonding": "shortest distance across 2.02 Å (N–Sc, the film's atom first); contacts within 1.17 times their covalent radii and 0.7 Å of both atoms' shortest: N–Sc 2.6 per nm² at 2.02–2.04 Å, Ba–S 9.1 per nm² at 3.10–3.59 Å, Ba–Cu 2.6 per nm² at 3.61–3.74 Å", "structure": {"cell_A": [[5.982, 0.0, 0.0], [0.0, 12.903, 0.0], [0.0, 0.0, 57.6]], "symbols": "Cu Sc S S Cu Sc S S Cu Sc S S Cu Sc S S Cu Sc S S Cu Sc S S Cu Sc S S Cu Sc S S Cu Sc S S Cu Sc S S Cu Sc S S Cu Sc S S Cu Sc S S Cu Sc S S Cu Sc S S Cu Sc S S Cu Sc S S Cu Sc S S Cu Sc S S Cu Sc S S Cu Sc S S Cu Sc S S Cu Sc S S Cu Sc S S Ba Ba Zn N N Ba Ba Zn N N Ba Ba Zn N N Ba Ba Zn N N Ba Ba Zn N N Ba Ba Zn N N Ba Ba Zn N N Ba Ba Zn N N Ba Ba Zn N N Ba Ba Zn N N Ba Ba Zn N N Ba Ba Zn N N Ba Ba Zn N N Ba Ba Zn N N Ba Ba Zn N N Ba Ba Zn N N", "substrate_atoms": 96, "positions_from_the_learned_potential_A": [[0.23, 3.69, 7.69], [3.54, 1.04, 7.48], [2.24, 3.06, 7.03], [4.95, 5.47, 7.1], [5.87, 12.84, 8.98], [3.5, 4.26, 8.86], [2.14, 12.85, 9.11], [5.12, 2.17, 9.02], [5.95, 3.25, 10.91], [3.54, 1.07, 10.96], [2.21, 3.23, 10.88], [5.05, 5.38, 10.91], [5.91, 0.0, 12.75], [3.53, 4.3, 12.75], [2.18, 0.0, 12.75], [5.08, 2.15, 12.75], [5.91, 3.23, 14.62], [3.53, 1.08, 14.62], [2.18, 3.23, 14.62], [5.08, 5.38, 14.62], [5.91, 0.0, 16.48], [3.53, 4.3, 16.48], [2.18, 0.0, 16.48], [5.08, 2.15, 16.48], [5.91, 3.23, 18.34], [3.53, 1.08, 18.34], [2.18, 3.23, 18.34], [5.08, 5.38, 18.34], [5.91, 0.0, 20.2], [3.53, 4.3, 20.2], [2.18, 0.0, 20.2], [5.08, 2.15, 20.2], [5.91, 3.23, 22.07], [3.53, 1.08, 22.07], [2.18, 3.23, 22.07], [5.08, 5.38, 22.07], [5.96, 12.89, 24.0], [3.53, 4.3, 23.92], [2.23, 0.01, 23.94], [5.09, 2.15, 23.9], [0.01, 3.19, 25.78], [3.62, 1.07, 25.84], [2.25, 3.2, 25.83], [5.12, 5.38, 25.82], [0.35, 0.56, 26.68], [3.66, 4.28, 27.64], [2.25, 12.87, 27.63], [5.18, 2.18, 27.67], [0.23, 10.14, 7.69], [3.54, 7.5, 7.48], [2.24, 9.51, 7.03], [4.95, 11.92, 7.1], [5.87, 6.39, 8.98], [3.5, 10.71, 8.86], [2.14, 6.4, 9.11], [5.12, 8.62, 9.02], [5.95, 9.7, 10.91], [3.54, 7.52, 10.96], [2.21, 9.68, 10.88], [5.05, 11.83, 10.91], [5.91, 6.45, 12.75], [3.53, 10.75, 12.75], [2.18, 6.45, 12.75], [5.08, 8.6, 12.75], [5.91, 9.68, 14.62], [3.53, 7.53, 14.62], [2.18, 9.68, 14.62], [5.08, 11.83, 14.62], [5.91, 6.45, 16.48], [3.53, 10.75, 16.48], [2.18, 6.45, 16.48], [5.08, 8.6, 16.48], [5.91, 9.68, 18.34], [3.53, 7.53, 18.34], [2.18, 9.68, 18.34], [5.08, 11.83, 18.34], [5.91, 6.45, 20.2], [3.53, 10.75, 20.2], [2.18, 6.45, 20.2], [5.08, 8.6, 20.2], [5.91, 9.68, 22.07], [3.53, 7.53, 22.07], [2.18, 9.68, 22.07], [5.08, 11.83, 22.07], [5.95, 6.43, 23.93], [3.52, 10.76, 23.94], [2.21, 6.45, 23.93], [5.01, 8.56, 23.84], [5.95, 9.41, 25.6], [3.52, 7.54, 25.86], [2.18, 9.69, 25.85], [5.1, 11.77, 25.83], [0.19, 6.99, 27.01], [0.83, 10.79, 27.7], [2.21, 6.38, 27.61], [5.01, 8.77, 27.64], [3.73, 4.45, 50.57], [0.74, 6.7, 50.57], [3.72, 8.79, 50.56], [3.71, 6.98, 50.43], [0.72, 4.16, 50.44], [0.74, 4.35, 47.68], [3.73, 6.8, 47.68], [0.73, 8.8, 47.76], [0.73, 6.98, 47.77], [3.72, 4.17, 47.77], [3.73, 4.38, 44.77], [0.74, 6.77, 44.77], [3.73, 8.8, 44.77], [3.73, 6.98, 44.77], [0.74, 4.16, 44.77], [0.74, 4.38, 41.84], [3.73, 6.77, 41.84], [0.74, 8.8, 41.84], [0.74, 6.98, 41.84], [3.73, 4.16, 41.84], [3.73, 4.38, 38.92], [0.74, 6.77, 38.91], [3.73, 8.8, 38.92], [3.73, 6.98, 38.91], [0.74, 4.16, 38.92], [0.74, 4.38, 35.99], [3.73, 6.77, 35.99], [0.74, 8.8, 35.99], [0.74, 6.98, 35.99], [3.73, 4.16, 35.99], [3.73, 4.34, 32.99], [0.73, 6.75, 33.14], [3.71, 8.73, 33.01], [3.67, 6.9, 33.12], [0.74, 4.1, 32.81], [0.75, 4.74, 29.95], [3.76, 7.06, 30.2], [0.67, 8.92, 30.06], [0.55, 7.21, 30.63], [3.68, 4.32, 29.67], [0.74, 10.9, 50.57], [3.73, 0.25, 50.57], [0.73, 2.34, 50.56], [0.72, 0.52, 50.43], [3.72, 10.61, 50.44], [3.73, 10.8, 47.68], [0.74, 0.35, 47.68], [3.73, 2.35, 47.76], [3.72, 0.52, 47.77], [0.73, 10.62, 47.77], [0.74, 10.83, 44.77], [3.73, 0.32, 44.77], [0.74, 2.35, 44.77], [0.74, 0.53, 44.77], [3.73, 10.62, 44.77], [3.73, 10.83, 41.84], [0.74, 0.32, 41.84], [3.73, 2.35, 41.84], [3.73, 0.53, 41.84], [0.74, 10.62, 41.84], [0.74, 10.83, 38.92], [3.73, 0.32, 38.91], [0.74, 2.35, 38.92], [0.74, 0.53, 38.91], [3.73, 10.62, 38.92], [3.73, 10.83, 35.99], [0.74, 0.32, 35.99], [3.73, 2.35, 35.99], [3.73, 0.53, 35.99], [0.74, 10.62, 35.99], [0.76, 10.79, 33.0], [3.74, 0.29, 33.16], [0.75, 2.3, 33.03], [0.76, 0.46, 33.13], [3.73, 10.54, 32.81], [3.74, 11.21, 29.94], [0.75, 0.63, 30.25], [3.79, 2.49, 30.05], [3.82, 0.79, 30.67], [0.82, 10.76, 29.71]], "relaxed_positions_A": [[0.23, 3.69, 7.69], [3.54, 1.04, 7.48], [2.24, 3.06, 7.03], [4.95, 5.47, 7.1], [5.87, 12.84, 8.98], [3.5, 4.26, 8.86], [2.14, 12.85, 9.11], [5.12, 2.17, 9.02], [5.95, 3.25, 10.91], [3.54, 1.07, 10.96], [2.21, 3.23, 10.88], [5.05, 5.38, 10.91], [5.91, 0.0, 12.75], [3.53, 4.3, 12.75], [2.18, 0.0, 12.75], [5.08, 2.15, 12.75], [5.91, 3.23, 14.62], [3.53, 1.08, 14.62], [2.18, 3.23, 14.62], [5.08, 5.38, 14.62], [5.91, 0.0, 16.48], [3.53, 4.3, 16.48], [2.18, 0.0, 16.48], [5.08, 2.15, 16.48], [5.91, 3.23, 18.34], [3.53, 1.08, 18.34], [2.18, 3.23, 18.34], [5.08, 5.38, 18.34], [5.91, 0.0, 20.2], [3.53, 4.3, 20.2], [2.18, 0.0, 20.2], [5.08, 2.15, 20.2], [5.91, 3.23, 22.07], [3.53, 1.08, 22.07], [2.18, 3.23, 22.07], [5.08, 5.38, 22.07], [5.95, 12.87, 24.0], [3.54, 4.29, 23.92], [2.22, 0.01, 23.95], [5.1, 2.15, 23.91], [-0.0, 3.19, 25.77], [3.62, 1.07, 25.84], [2.25, 3.19, 25.84], [5.13, 5.38, 25.82], [0.36, 0.55, 26.66], [3.66, 4.28, 27.63], [2.26, 12.87, 27.64], [5.19, 2.18, 27.68], [0.23, 10.14, 7.69], [3.54, 7.5, 7.48], [2.24, 9.51, 7.03], [4.95, 11.92, 7.1], [5.87, 6.39, 8.98], [3.5, 10.71, 8.86], [2.14, 6.4, 9.11], [5.12, 8.62, 9.02], [5.95, 9.7, 10.91], [3.54, 7.52, 10.96], [2.21, 9.68, 10.88], [5.05, 11.83, 10.91], [5.91, 6.45, 12.75], [3.53, 10.75, 12.75], [2.18, 6.45, 12.75], [5.08, 8.6, 12.75], [5.91, 9.68, 14.62], [3.53, 7.53, 14.62], [2.18, 9.68, 14.62], [5.08, 11.83, 14.62], [5.91, 6.45, 16.48], [3.53, 10.75, 16.48], [2.18, 6.45, 16.48], [5.08, 8.6, 16.48], [5.91, 9.68, 18.34], [3.53, 7.53, 18.34], [2.18, 9.68, 18.34], [5.08, 11.83, 18.34], [5.91, 6.45, 20.2], [3.53, 10.75, 20.2], [2.18, 6.45, 20.2], [5.08, 8.6, 20.2], [5.91, 9.68, 22.07], [3.53, 7.53, 22.07], [2.18, 9.68, 22.07], [5.08, 11.83, 22.07], [5.94, 6.42, 23.93], [3.52, 10.76, 23.94], [2.2, 6.44, 23.93], [5.02, 8.55, 23.84], [5.94, 9.39, 25.6], [3.52, 7.53, 25.85], [2.17, 9.67, 25.83], [5.1, 11.76, 25.83], [0.18, 6.98, 27.02], [0.85, 10.79, 27.71], [2.21, 6.36, 27.6], [5.0, 8.77, 27.64], [3.73, 4.51, 50.58], [0.74, 6.76, 50.57], [3.72, 8.86, 50.56], [3.72, 7.04, 50.44], [0.73, 4.22, 50.44], [0.74, 4.41, 47.68], [3.73, 6.86, 47.68], [0.74, 8.86, 47.76], [0.73, 7.04, 47.77], [3.72, 4.23, 47.77], [3.73, 4.44, 44.77], [0.74, 6.83, 44.77], [3.73, 8.86, 44.77], [3.73, 7.04, 44.77], [0.74, 4.22, 44.77], [0.74, 4.44, 41.85], [3.73, 6.83, 41.85], [0.74, 8.86, 41.85], [0.74, 7.04, 41.84], [3.73, 4.22, 41.85], [3.73, 4.44, 38.92], [0.74, 6.83, 38.92], [3.73, 8.86, 38.92], [3.73, 7.04, 38.92], [0.74, 4.22, 38.92], [0.74, 4.44, 35.99], [3.73, 6.83, 35.99], [0.74, 8.86, 35.99], [0.74, 7.04, 35.99], [3.73, 4.22, 36.0], [3.72, 4.33, 32.99], [0.73, 6.77, 33.15], [3.72, 8.75, 33.02], [3.68, 6.92, 33.12], [0.75, 4.11, 32.84], [0.74, 4.73, 29.95], [3.74, 7.08, 30.2], [0.68, 8.92, 30.07], [0.56, 7.21, 30.62], [3.67, 4.33, 29.68], [0.74, 10.96, 50.58], [3.73, 0.31, 50.57], [0.73, 2.4, 50.56], [0.72, 0.59, 50.44], [3.72, 10.67, 50.44], [3.73, 10.86, 47.68], [0.74, 0.41, 47.68], [3.73, 2.41, 47.76], [3.72, 0.59, 47.77], [0.73, 10.68, 47.77], [0.74, 10.89, 44.77], [3.73, 0.38, 44.77], [0.74, 2.41, 44.77], [0.74, 0.59, 44.77], [3.73, 10.68, 44.77], [3.73, 10.89, 41.85], [0.74, 0.38, 41.85], [3.73, 2.41, 41.85], [3.73, 0.59, 41.84], [0.74, 10.68, 41.85], [0.74, 10.89, 38.92], [3.73, 0.38, 38.92], [0.74, 2.41, 38.92], [0.74, 0.59, 38.92], [3.73, 10.68, 38.92], [3.73, 10.89, 35.99], [0.74, 0.38, 35.99], [3.73, 2.41, 35.99], [3.73, 0.59, 35.99], [0.74, 10.68, 36.0], [0.76, 10.79, 32.99], [3.74, 0.32, 33.17], [0.75, 2.31, 33.05], [0.78, 0.47, 33.13], [3.74, 10.55, 32.83], [3.75, 11.21, 29.96], [0.75, 0.65, 30.25], [3.79, 2.49, 30.05], [3.86, 0.79, 30.67], [0.84, 10.76, 29.73]], "largest_force_eV_per_A": 0.035}, "notes_on_the_results": {"warnings": ["The joined cell has rearranged, moving an atom of Sc in CuScS₂ by 2.7 Å, and another search could end elsewhere."]}, "run_times": ["structure search with the learned potential PET-MAD and D3 (176 atoms): 441 s on 16 vCPUs (AMD EPYC).", "r²SCAN+rVV10 potentials and edges of a bulk crystal in our DFT code, 2 runs (4 to 5 atoms): 5 to 6 s each on 16 vCPUs (AMD EPYC).", "HSE06 band edges of a bulk crystal in our DFT code, 2 runs (4 to 5 atoms): 9 to 11 s each on 16 vCPUs (Intel Xeon).", "r²SCAN+rVV10 relaxation of a slab in our DFT code, 3 runs (80 to 176 atoms): 117 to 910 s each on 16 vCPUs (Intel Xeon).", "r²SCAN+rVV10 single point of a slab in our DFT code, 3 runs (80 to 176 atoms): 69 to 830 s each on 16 vCPUs (Intel Xeon)."]}